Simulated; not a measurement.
{"series": "Adsorption of AlEt3 on wurtzite ZnO(10-10)", "what_changes": "how the surface is ended", "about": "These values are gathered from the members' own records, and the series may have further members that aren't given here. A pair of members is compared in the methods that have both. The methods disagree on it if two put it in opposite orders, each by more than any stated margin, and it's otherwise too close to tell if one is within that margin. Signs are counted likewise. A percentage is null where the mean size is within the margin. Agreement between methods doesn't show that they're right.", "quantities": [{"quantity": "adsorption energy, in eV", "methods_and_checks": ["Plane-wave PAW DFT, with one adsorbate in a periodic slab's cell. A learned potential proposed the poses, r²SCAN+rVV10 relaxed the best, and the other functionals took its lowest structure, which they relaxed again on metals and left as it was elsewhere, so another form may be lower in them. Each value is for the lowest structure found in which the adsorbate stays whole, counted from the clean slab and the free adsorbate, and is negative for binding. A member that reacted in every start, or in effect in its lowest structure, is missing. Reactions weren't searched for and no barrier was calculated, so a member with no remark on a lower product may be only metastable too. Members can also differ in their cell, as each one's coverage shows, and unlike surfaces in their slab's thickness and in how fully they're ended."], "members": [{"member": "bare wurtzite ZnO(10-10)", "note": "0.7 per nm²; Al bonded to the surface's O at 1.81 Å; counted from the monomer, though its vapour can be largely dimers; its class is unchecked against measurements", "r²SCAN+rVV10": -2.96, "rev-vdW-DF2": -2.46, "RPBE-D3": -2.71, "HSE06-D3": -2.96, "ωB97M-V": -2.93}, {"member": "fluorinated wurtzite ZnO(10-10), with 11.9 F per nm²", "note": "0.7 per nm²; Al bonded to the surface's F at 1.78 Å, with 1 Zn–O bond of the slab opened; counted from a metastable form of the clean slab; counted from the monomer, though its vapour can be largely dimers; its class is unchecked against measurements", "r²SCAN+rVV10": -1.91, "rev-vdW-DF2": -1.66, "RPBE-D3": -1.65, "HSE06-D3": -1.8, "ωB97M-V": -1.81}, {"member": "hydroxylated wurtzite ZnO(10-10), with 3.0 terminal OH, 3.0 bridging OH and 3.0 H₂O per nm²", "note": "0.7 per nm²; Al bonded to the surface's O at 1.87 Å, with 1 O–H bond of the slab opened; counted from the monomer, though its vapour can be largely dimers; its class is unchecked against measurements", "r²SCAN+rVV10": -1.84, "rev-vdW-DF2": -1.52, "RPBE-D3": -1.67, "HSE06-D3": -1.82, "ωB97M-V": -1.81}], "agreement": {"margin": 0.05, "all methods": {"on_each_member's_sign": {"agree": 3, "disagree": 0}, "on_each_pair's_order": {"agree": 2, "disagree": 0, "too_close_to_tell": 1}}, "rev-vdW-DF2 against r²SCAN+rVV10": {"on_each_member's_sign": {"agree": 3, "disagree": 0}, "on_each_pair's_order": {"agree": 3, "disagree": 0}, "mean_difference": 0.357, "mean_absolute_difference_as_percent_of_the_mean_size": 15.9, "mean_absolute_difference_in_changes_between_members_as_percent_of_their_mean_size": 22.3}, "RPBE-D3 against r²SCAN+rVV10": {"on_each_member's_sign": {"agree": 3, "disagree": 0}, "on_each_pair's_order": {"agree": 2, "disagree": 0, "too_close_to_tell": 1}, "mean_difference": 0.227, "mean_absolute_difference_as_percent_of_the_mean_size": 10.1, "mean_absolute_difference_in_changes_between_members_as_percent_of_their_mean_size": 8.0}, "HSE06-D3 against r²SCAN+rVV10": {"on_each_member's_sign": {"agree": 3, "disagree": 0}, "on_each_pair's_order": {"agree": 2, "disagree": 0, "too_close_to_tell": 1}, "mean_difference": 0.0433, "mean_absolute_difference_as_percent_of_the_mean_size": 1.9, "mean_absolute_difference_in_changes_between_members_as_percent_of_their_mean_size": 9.8}, "ωB97M-V against r²SCAN+rVV10": {"on_each_member's_sign": {"agree": 3, "disagree": 0}, "on_each_pair's_order": {"agree": 2, "disagree": 0, "too_close_to_tell": 1}, "mean_difference": 0.0533, "mean_absolute_difference_as_percent_of_the_mean_size": 2.4, "mean_absolute_difference_in_changes_between_members_as_percent_of_their_mean_size": 6.3}}}]}